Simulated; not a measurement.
{"property": "segregation of a dopant, solute or vacancy to a planar fault", "host": "Ge", "host_structure": "diamond-cubic", "fault": "intrinsic stacking fault on (1 1 1)", "guest": "P on a site of Ge, at a charge of +1", "series": ["Guests on sites of Ge at the intrinsic stacking fault on (1 1 1) in diamond-cubic Ge"], "definition": "A segregation energy is that of the cell with the guest at a site, less that with it at the reference, 12.7 Å from the fault's middle. A negative one means that the fault binds the guest. The cell has a uniform background of opposite charge, and no free carriers. The record is for this charge alone, which needn't be the stable one.", "method": "r²SCAN in VASP 6.6.1, with plane waves and PAW, in a fixed periodic cell of 192 sites, in which the faults lie 26 Å apart and the guest 13.9 Å from its images. The learned potential PET-MAD, which knows no charge, relaxed 20 starts, with the guest or its neighbours pushed off each site. r²SCAN relaxed every atom, from each ideal site, shaken and without symmetry. It took the PAW files Ge and P, and our own optimiser moved the atoms. Any Bader charges are critic2's, on VASP's grid, and any moments are within the PAW spheres. The plane waves had a cutoff of 350 eV, with Gaussian smearing of 0.01 eV, and energies are taken to zero width. The k-mesh was 2×2×1, shifted off Γ. Each final structure was run with and without spin, unless it had closed shells and a gap of over 0.4 eV, and the lower state kept. HSE06 and PBEsol repeated the main sites as single points on r²SCAN's structures, at 350 and 350 eV. The structures were scaled by 1.004 for PBEsol, which brings the pure host to that functional's own volume. HSE06 began from r²SCAN's spin, at the one k-point (¼, ¼, ¼) and with a coarser grid for the orbitals, and its energies add r²SCAN's change from those to its own mesh and grid. There is no spin–orbit coupling, and no vibration or temperature. Neighbours are listed out to 3.00 Å, or to 1.22 times the nearest one's distance if that is more. The clean fault's and the perfect crystal's values are from smaller cells, with their own meshes and cutoffs. VASP's warning BRMIX is harmless where it comes from starting a charged cell with neutral atoms' densities.", "known_errors": "No segregation energy has been checked against a measurement. Wider or longer cells moved ten guests' energies by 0.003 eV (3%) on average, and at most by 0.019. A search with about three times the starts, and harder shakes, changed one of 32 cases drawn at random by over 0.01 eV: an interstitial H, by 0.08. None of those guests had a lone pair. Any checks and tests that are quoted were made in another program, our DFT code, on like cells. On 33 cases in semiconductors, the two programs' segregation energies differed on average by 0.005 eV (2%) in r²SCAN and 0.004 (2%) in HSE06, and at most by 0.04 of 1.5 eV.", "segregation_energy_on_the_site_nearest_the_fault's_middle_eV": {"r2SCAN": -0.024, "HSE06": -0.021, "PBEsol": -0.029}, "agreement": "The methods agree on the sign. They span 0.008, or 32% of their mean size.", "sites": [{"height_ang": -0.41, "segregation_energy_eV": {"r2SCAN": -0.024, "HSE06": -0.021, "PBEsol": -0.029}, "r2SCAN": {"without_the_guest": {"stacking": "hexagonal", "neighbours_ang": "3 Ge at 2.462, 1 Ge at 2.476"}, "neighbours_ang": "3 Ge at 2.429, 1 Ge at 2.452", "move_off_the_site_ang": 0.01, "bader_charge_e": -0.6, "gap_on_a_mesh_that_misses_the_band_edges_eV": 0.83}}, {"height_ang": -2.89, "segregation_energy_eV": {"r2SCAN": -0.003, "HSE06": -0.001, "PBEsol": -0.006}, "r2SCAN": {"without_the_guest": {"stacking": "hexagonal", "neighbours_ang": "3 Ge at 2.460, 1 Ge at 2.476"}, "neighbours_ang": "3 Ge at 2.432, 1 Ge at 2.451", "move_off_the_site_ang": 0.0, "bader_charge_e": -0.6, "gap_on_a_mesh_that_misses_the_band_edges_eV": 0.83}}, {"height_ang": -3.71, "segregation_energy_eV": {"r2SCAN": -0.017}, "r2SCAN": {"without_the_guest": {"stacking": "cubic", "neighbours_ang": "4 Ge at 2.460"}, "neighbours_ang": "4 Ge at 2.429", "move_off_the_site_ang": 0.0, "bader_charge_e": -0.6, "gap_on_a_mesh_that_misses_the_band_edges_eV": 0.81}}, {"height_ang": -10.27, "segregation_energy_eV": {"r2SCAN": 0.001}, "r2SCAN": {"without_the_guest": {"stacking": "cubic", "neighbours_ang": "4 Ge at 2.459"}, "neighbours_ang": "4 Ge at 2.431", "move_off_the_site_ang": 0.0, "bader_charge_e": -0.6, "gap_on_a_mesh_that_misses_the_band_edges_eV": 0.76}}, {"height_ang": -12.73, "role": "the reference", "stands_at_eV": 0.0, "r2SCAN": {"without_the_guest": {"stacking": "cubic", "neighbours_ang": "4 Ge at 2.459"}, "neighbours_ang": "4 Ge at 2.432", "move_off_the_site_ang": 0.0, "bader_charge_e": -0.6, "gap_on_a_mesh_that_misses_the_band_edges_eV": 0.76}}], "clean_fault_r2SCAN": {"energy_mJ_per_m2": 77.3, "expansion_along_the_normal_ang": 0.038, "volume_for_each_site_ang3": 22.94}, "perfect_crystal_r2SCAN": {"space_group": "Fd-3m (227)", "unstrained_cell_to_which_the_indices_refer": {"a_ang": 5.68, "b_ang": 5.68, "c_ang": 5.68, "alpha": 90.0, "beta": 90.0, "gamma": 90.0}, "bulk_modulus_at_fixed_shape_and_sites_GPa": 73, "unstrained_gap_on_its_own_denser_mesh_eV": 0.37}, "structures_r2SCAN": {"about": "The atoms are those nearest the guest, in Å from it, with z along the fault's normal.", "cell_ang": [[12.049, -6.957, 0.0], [0.0, 13.913, 0.0], [0.0, 0.0, 26.272]], "at_a_height_of_-0.41_ang": ["P 0.000 0.000 0.000", "Ge 1.981 1.143 0.812", "Ge 0.000 -2.290 0.812", "Ge -1.983 1.144 0.812", "Ge 0.000 -0.001 -2.452", "Ge 1.982 3.480 -0.022", "Ge -2.022 -3.456 -0.022", "Ge -4.004 -0.024 -0.022", "Ge 4.005 -0.024 -0.022", "Ge 2.024 -3.456 -0.023", "Ge -1.981 3.480 -0.022", "Ge 1.991 1.149 3.303", "Ge -0.001 -2.300 3.303", "Ge -1.992 1.149 3.303", "Ge 2.018 1.165 -3.283", "Ge -0.001 -2.333 -3.283", "Ge -2.021 1.165 -3.282", "Ge 0.000 0.000 4.151"], "at_the_reference": ["P 0.000 0.000 0.000", "Ge -0.001 -0.001 2.431", "Ge 1.984 1.146 -0.812", "Ge 0.000 -2.293 -0.812", "Ge -1.986 1.146 -0.813", "Ge 4.006 -0.021 0.015", "Ge 0.000 -2.292 -3.286", "Ge -4.006 -0.021 0.015", "Ge 1.986 1.147 -3.286", "Ge 1.986 3.480 0.015", "Ge -2.019 -1.165 3.260", "Ge -2.021 -3.459 0.015", "Ge 2.018 -1.165 3.260", "Ge 2.021 -3.460 0.015", "Ge 0.000 2.331 3.259", "Ge -1.986 1.147 -3.286", "Ge -1.986 3.480 0.014"]}, "run_times": ["r²SCAN relaxation of the perfect crystal, in VASP (2 atoms): 169 s on 16 vCPUs (AMD EPYC).", "r²SCAN relaxation of a fault, with single points of it and of the perfect crystal, in VASP (16 atoms): 243 s on 32 vCPUs (AMD EPYC).", "a search of a guest's sites and forms on the learned potential PET-MAD (192 atoms): 71 s on 16 vCPUs (AMD EPYC).", "r²SCAN runs of the wide cell without a guest, in VASP, 2 runs (192 atoms): 464 to 1,916 s each on 32 vCPUs (AMD EPYC, Intel Xeon).", "r²SCAN relaxation and single point of a guest at one site, in VASP, 5 runs (192 atoms): 1,338 to 2,978 s each on 32 vCPUs (AMD EPYC).", "HSE06 single points on r²SCAN's structures, in VASP, 3 runs (192 atoms): 1,816 to 3,383 s each on 32 vCPUs (AMD EPYC, Intel Xeon).", "PBEsol search for the perfect crystal's volume, in VASP (2 atoms): 15 s on 16 vCPUs (AMD EPYC).", "PBEsol single points on r²SCAN's structures, in VASP, 3 runs (192 atoms): 226 to 367 s each on 32 vCPUs (AMD EPYC, Intel Xeon)."]}